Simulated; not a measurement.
{"series": "Wet etching by H₂PO₄⁻, with 3 further water molecules: SiF₃ bound to another Si through O", "what_changes": "the group that leaves", "about": "These values are gathered from the members' own records, and the series may have further members that aren't given here. A pair of members is compared in the methods that have both. The methods disagree on it if two put it in opposite orders, each by more than any stated margin, and it's otherwise too close to tell if one is within that margin. Signs are counted likewise. A percentage is null where the mean size is within the margin. Agreement between methods doesn't show that they're right.", "quantities": [{"quantity": "the free-energy barrier at 25 °C, in kJ/mol, as the largest rise from the separate reactants, their complex or an intermediate", "methods_and_checks": ["Each cluster is a free molecule, whose name gives the bond that breaks after a dash, or as atoms 1 and 2 of its SMILES, and one step's rate isn't a film's etch rate. The functionals' values are def2-TZVPD single points by PySCF 2.15.1, in SMD water unless another continuum is named, on B3LYP-D4's structures, which a learned potential proposed, and with B3LYP-D4's vibrations. Any CCSD(T) is Psi4 1.11's DLPNO, with MP2's correction to the basis limit and ωB97M-V's solvation. The separate reactants are the cluster alone, and the etchant with its waters, each at 1 mol/L but for water, which is pure. Every method's barrier is along the path whose top is the lowest found by ωB97M-V, though it may start from a minimum beside that path, and every method's highest free energy is on that same path, which needn't be the lowest by the other methods. These calculations missed their check against measurements. ωB97M-V's barriers are 13 kJ/mol (17%) off on average for molecules in water, and order 49 of 53 clearly different pairs rightly, but its differences are about as far off as the measured ones are large. Against films' etch rates it's 27 kJ/mol (30%) off for Si, Ge and their compounds, and 44 (54%) too low for metals' oxides. It orders only 24 of 35 clear pairs of films rightly, and wrongly makes nitride faster than silica in dilute HF, and Ge slower than Si in H₂O₂."], "members": [{"member": "SiF₃–OSiH₃", "note": "Associative.", "ωB97M-V": 28.5, "PBE0-D3(BJ)": 30.0, "r²SCAN-D4": 29.8, "LC-ωPBE-D3(BJ)": 30.7, "ωB97M-V in C-PCM": 28.5}, {"member": "SiF₃–OSi(OH)₃", "note": "Associative.", "ωB97M-V": 35.1, "PBE0-D3(BJ)": 41.5, "r²SCAN-D4": 36.3, "LC-ωPBE-D3(BJ)": 36.9, "ωB97M-V in C-PCM": 40.9}], "agreement": {"margin": 4.0, "all methods": {"on_each_member's_sign": {"agree": 2, "disagree": 0}, "on_each_pair's_order": {"agree": 1, "disagree": 0}}, "PBE0-D3(BJ) against ωB97M-V": {"on_each_member's_sign": {"agree": 2, "disagree": 0}, "on_each_pair's_order": {"agree": 1, "disagree": 0}, "mean_difference": 3.95, "mean_absolute_difference_as_percent_of_the_mean_size": 12.4, "mean_absolute_difference_in_changes_between_members_as_percent_of_their_mean_size": 74.2}, "r²SCAN-D4 against ωB97M-V": {"on_each_member's_sign": {"agree": 2, "disagree": 0}, "on_each_pair's_order": {"agree": 1, "disagree": 0}, "mean_difference": 1.25, "mean_absolute_difference_as_percent_of_the_mean_size": 3.9, "mean_absolute_difference_in_changes_between_members_as_percent_of_their_mean_size": 1.5}, "LC-ωPBE-D3(BJ) against ωB97M-V": {"on_each_member's_sign": {"agree": 2, "disagree": 0}, "on_each_pair's_order": {"agree": 1, "disagree": 0}, "mean_difference": 2.0, "mean_absolute_difference_as_percent_of_the_mean_size": 6.3, "mean_absolute_difference_in_changes_between_members_as_percent_of_their_mean_size": 6.1}, "ωB97M-V in C-PCM against ωB97M-V": {"on_each_member's_sign": {"agree": 2, "disagree": 0}, "on_each_pair's_order": {"agree": 1, "disagree": 0}, "mean_difference": 2.9, "mean_absolute_difference_as_percent_of_the_mean_size": 9.1, "mean_absolute_difference_in_changes_between_members_as_percent_of_their_mean_size": 87.9}}}, {"quantity": "the path's highest free energy above the separate reactants at 25 °C, in kJ/mol", "methods_and_checks": ["Each cluster is a free molecule, whose name gives the bond that breaks after a dash, or as atoms 1 and 2 of its SMILES, and one step's rate isn't a film's etch rate. The functionals' values are def2-TZVPD single points by PySCF 2.15.1, in SMD water unless another continuum is named, on B3LYP-D4's structures, which a learned potential proposed, and with B3LYP-D4's vibrations. Any CCSD(T) is Psi4 1.11's DLPNO, with MP2's correction to the basis limit and ωB97M-V's solvation. The separate reactants are the cluster alone, and the etchant with its waters, each at 1 mol/L but for water, which is pure. Every method's barrier is along the path whose top is the lowest found by ωB97M-V, though it may start from a minimum beside that path, and every method's highest free energy is on that same path, which needn't be the lowest by the other methods. These calculations missed their check against measurements. ωB97M-V's barriers are 13 kJ/mol (17%) off on average for molecules in water, and order 49 of 53 clearly different pairs rightly, but its differences are about as far off as the measured ones are large. Against films' etch rates it's 27 kJ/mol (30%) off for Si, Ge and their compounds, and 44 (54%) too low for metals' oxides. It orders only 24 of 35 clear pairs of films rightly, and wrongly makes nitride faster than silica in dilute HF, and Ge slower than Si in H₂O₂."], "members": [{"member": "SiF₃–OSiH₃", "ωB97M-V": 23.3, "PBE0-D3(BJ)": 25.8, "r²SCAN-D4": 21.6, "LC-ωPBE-D3(BJ)": 24.6, "ωB97M-V in C-PCM": 27.4}, {"member": "SiF₃–OSi(OH)₃", "ωB97M-V": 4.6, "PBE0-D3(BJ)": 12.9, "r²SCAN-D4": 3.5, "LC-ωPBE-D3(BJ)": 5.2, "ωB97M-V in C-PCM": 4.6}], "agreement": {"margin": 4.0, "all methods": {"on_each_member's_sign": {"agree": 1, "disagree": 0, "too_close_to_tell": 1}, "on_each_pair's_order": {"agree": 1, "disagree": 0}}, "PBE0-D3(BJ) against ωB97M-V": {"on_each_member's_sign": {"agree": 2, "disagree": 0}, "on_each_pair's_order": {"agree": 1, "disagree": 0}, "mean_difference": 5.4, "mean_absolute_difference_as_percent_of_the_mean_size": 38.7, "mean_absolute_difference_in_changes_between_members_as_percent_of_their_mean_size": 31.0}, "r²SCAN-D4 against ωB97M-V": {"on_each_member's_sign": {"agree": 1, "disagree": 0, "too_close_to_tell": 1}, "on_each_pair's_order": {"agree": 1, "disagree": 0}, "mean_difference": -1.4, "mean_absolute_difference_as_percent_of_the_mean_size": 10.0, "mean_absolute_difference_in_changes_between_members_as_percent_of_their_mean_size": 3.2}, "LC-ωPBE-D3(BJ) against ωB97M-V": {"on_each_member's_sign": {"agree": 2, "disagree": 0}, "on_each_pair's_order": {"agree": 1, "disagree": 0}, "mean_difference": 0.95, "mean_absolute_difference_as_percent_of_the_mean_size": 6.8, "mean_absolute_difference_in_changes_between_members_as_percent_of_their_mean_size": 3.7}, "ωB97M-V in C-PCM against ωB97M-V": {"on_each_member's_sign": {"agree": 2, "disagree": 0}, "on_each_pair's_order": {"agree": 1, "disagree": 0}, "mean_difference": 2.05, "mean_absolute_difference_as_percent_of_the_mean_size": 14.7, "mean_absolute_difference_in_changes_between_members_as_percent_of_their_mean_size": 21.9}}}]}